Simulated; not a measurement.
{"property": "how strain changes a point defect's energies", "host": "monoclinic HfO2", "formula": "HfO2", "defect": "Sn on a site of Hf paired with Ta on a site of Hf", "symbol": "Sn_Hf–Ta_Hf", "method": "Plane-wave PAW DFT, in a supercell of 144 sites with one k-point away from Γ, Gaussian smearing of 0.01 eV and no symmetry, at 0 K and without vibrations, dispersion or spin–orbit coupling. Each charge starts from its own lowest site, structure and spin, which a search of many sites, rebonded shapes and random moves had found in r²SCAN and HSE06, without strain and with an older build. HSE06 relaxed the atoms to 0.005 eV/Å without strain, and to 0.01 at each strain of the series. DD-r²SCAN and r²SCAN each moved the atoms again, without strain. Each method has its own lattice and elastic constants, and its cutoff's middle is 510 eV in HSE06, 570 eV in DD-r²SCAN and 570 eV in r²SCAN. DD-r²SCAN is a dielectric-dependent global hybrid on r²SCAN, whose 22.0% of exact exchange is the inverse of r²SCAN's optical permittivity. Each relaxed cell was searched for lower electronic states. A strained one starts from the unstrained structure and magnetic order, so another form may come lower under strain. Dipoles come from the stress less the perfect supercell's, averaged over the defect's own symmetry. Charged formation energies have Kumagai and Oba's correction, with r²SCAN's static permittivity and its slope in the strain. Their dipoles take the band edge's own slope, in place of the program's estimated offset.", "known_error": "Against measurements, and as a share of their mean size, HSE06 missed the volumes of 12 dopants in Si, Ge, GaAs and diamond by 20% on average, the pressure shifts of 16 levels in Si, Ge, GaAs and InP by 19%, and the traceless dipoles of 6 defects in Si and diamond by 26%, with every clear sign right. Most of those levels' shifts are largely the band's own. No other host was checked, and so no oxide or nitride.", "definitions": "Strain and stress are positive in tension. The conventional cell's a lies along x and its b in the plane of x and y, and tensors are listed as xx, yy, zz, yz, xz and xy. The elastic dipole is minus the formation energy's slope in the strain, with the atoms' chemical potentials fixed. The relaxation volume is that energy's slope in the pressure, where 1 Å³ is 6.24 meV/GPa. It's the crystal's change of volume at a fixed number of sites. An atom's listed neighbours are only its nearest, and may leave out bonds that are over about a tenth longer. A charged defect's values depend on where its electrons go, and have the Fermi level tied to the valence band's top unless they name the conduction band. Where a strain splits either edge, dipoles and slopes take its mean, while the series takes the highest valence state and the lowest conduction one. Under biaxial strain the crystal is a film on the named plane with a free face, and under uniaxial stress a bar along the named direction with free sides, both by linear elasticity. The values hold only for the printed form and its copies under the host's symmetry. Any form on an unlike site or along an unlike bond wasn't strained, though it can lie close in energy and have slopes of the other sign.", "notes": ["By the search it can also take the charge -3 and -2, at which it wasn't strained."], "host_crystal": {"space_group": "P2_1/c", "a_b_c_Å": {"HSE06": [5.127, 5.174, 5.302], "DD-r²SCAN": [5.102, 5.164, 5.274], "r²SCAN": [5.113, 5.182, 5.295]}, "β_in_HSE06_degrees": 99.6, "volume_per_atom_Å3": {"HSE06": 11.56, "DD-r²SCAN": 11.42, "r²SCAN": 11.53}, "bulk_modulus_GPa": {"HSE06": 209, "DD-r²SCAN": 202, "r²SCAN": 195}, "elastic_constants_in_HSE06_GPa": {"C11": 358, "C12": 180, "C13": 107, "C15": 45, "C22": 421, "C23": 174, "C25": -9, "C33": 305, "C35": 2, "C44": 97, "C46": -11, "C55": 101, "C66": 141}, "band_gap_eV": {"HSE06": 5.72, "DD-r²SCAN": 6.59, "r²SCAN": 4.59}, "gap_under_pressure_meV_per_GPa": {"HSE06": 0.4, "DD-r²SCAN": 7.8, "r²SCAN": 5.4}, "dipole_to_add_per_unit_charge_for_the_conduction_band_in_HSE06_eV": [0.9, 1.7, -2.1, 0.0, -2.7, 0.0]}, "states": [{"charge": 1, "net_spin_μB": 0, "structure_in_HSE06": {"point_group_within_0.1_Å": "1", "in_words": "One Sn has 6 O at 2.01 to 2.18 Å, and lies on a site of Hf, which in the perfect crystal has 7 neighbours at a mean 2.15 Å. One Ta has 7 O at 1.94 to 2.23 Å, and lies on a site of Hf, which in the perfect crystal has 7 neighbours at a mean 2.15 Å.", "nearest_atoms_Å": ["Sn -0.19 -1.09 1.36", "Ta 0.19 1.09 -1.36", "O 1.36 -0.29 -2.04", "O 1.82 2.18 -1.04", "O 1.52 -2.13 1.59", "O -1.37 0.14 -0.52", "O -0.42 2.53 -2.68", "O 0.87 0.45 0.48", "O -0.90 -2.39 -0.10", "O 0.55 -0.35 3.16", "O -1.76 0.05 2.18", "O -1.31 -2.58 2.49", "O -0.88 0.10 -2.98", "O -0.85 2.66 -0.15"]}, "Bader_charges_and_volumes_in_HSE06": "Sn +2.62 e and 9.8 Å³; Ta +3.11 e and 8.9 Å³; the perfect host's Hf +2.77 e and 9.8 Å³; the perfect host's O -1.39 e and 12.5 Å³", "elastic_dipole_eV": {"HSE06": [-7.4, -6.0, 0.6, -0.3, 2.1, -1.3], "DD-r²SCAN": [-8.2, -6.6, -0.8, -0.3, 2.1, -1.2], "r²SCAN": [-6.8, -5.1, 0.0, -0.2, 1.9, -1.0]}, "relaxation_volume_Å3": {"HSE06": -2.9, "DD-r²SCAN": -3.8, "r²SCAN": -3.0}, "relaxation_volume_with_the_Fermi_level_at_the_conduction_band_Å3": {"HSE06": -2.9, "DD-r²SCAN": -2.5, "r²SCAN": -2.1}, "slopes_of_the_formation_energy": {"meV_per_%_of_biaxial_strain": {"(0 0 1)": {"HSE06": 146, "DD-r²SCAN": 147, "r²SCAN": 125}}, "meV_per_%_of_strain_under_uniaxial_stress": {"[1 0 0]": {"HSE06": 61, "DD-r²SCAN": 65, "r²SCAN": 57}}}}, {"charge": -1, "net_spin_μB": 0, "structure_in_HSE06": {"point_group_within_0.1_Å": "1", "in_words": "One Sn has 2 O at 2.12 to 2.14 Å, 2 O at 2.33 to 2.39 Å and 1 O at 2.54 Å, and lies on a site of Hf, which in the perfect crystal has 7 neighbours at a mean 2.15 Å. One Ta has 7 O at 1.89 to 2.19 Å, and lies on a site of Hf, which in the perfect crystal has 7 neighbours at a mean 2.15 Å. The host's other largest moves are O by 0.36 Å.", "nearest_atoms_Å": ["Sn 0.28 -1.08 -1.33", "Ta -0.28 1.09 1.33", "O 0.93 -0.24 0.74", "O 1.37 2.23 1.60", "O -1.54 0.28 -0.08", "O 0.43 0.51 3.20", "O -1.78 0.00 2.33", "O -0.80 2.60 -0.06", "O 2.09 -2.12 -0.96", "O 1.41 0.57 -2.10", "O -1.32 2.62 2.50", "O -0.58 -2.66 -2.90", "O -1.10 -2.76 0.00"]}, "Bader_charges_and_volumes_in_HSE06": "Sn +1.58 e and 15.6 Å³; Ta +3.05 e and 9.1 Å³", "elastic_dipole_eV": {"HSE06": [14.1, 11.2, 13.4, 0.0, -0.9, 2.9], "DD-r²SCAN": [15.1, 11.6, 15.1, 0.0, -1.0, 2.9], "r²SCAN": [14.4, 11.2, 13.8, -0.1, -0.9, 2.7]}, "relaxation_volume_Å3": {"HSE06": 10.4, "DD-r²SCAN": 12.0, "r²SCAN": 11.6}, "relaxation_volume_with_the_Fermi_level_at_the_conduction_band_Å3": {"HSE06": 10.4, "DD-r²SCAN": 10.8, "r²SCAN": 10.7}, "slopes_of_the_formation_energy": {"meV_per_%_of_biaxial_strain": {"(0 0 1)": {"HSE06": -133, "DD-r²SCAN": -126, "r²SCAN": -127}}, "meV_per_%_of_strain_under_uniaxial_stress": {"[1 0 0]": {"HSE06": -85, "DD-r²SCAN": -99, "r²SCAN": -92}}}}], "levels": [{"transition": "(+1/-1)", "notes": ["These charges' lowest forms are different centres, on unlike sites, along unlike axes or with their parts exchanged. So this level and its shifts hold only if the defect can move from one to the other."], "above_the_valence_band_eV": {"HSE06": 4.29, "DD-r²SCAN": 4.96, "r²SCAN": 3.56}, "growth_of_its_distance_from_the_valence_band_meV_per_GPa": {"HSE06": 42, "DD-r²SCAN": 49, "r²SCAN": 45}, "growth_of_its_distance_from_the_conduction_band_meV_per_GPa": {"HSE06": -41, "DD-r²SCAN": -41, "r²SCAN": -40}}], "agreement_of_the_methods": "Each of the defect's volumes and slopes has 3 methods. Of the 10 that aren't close to zero, they agree on every sign, and their range is a median 13% of the largest size. They agree on the order of the charges' volumes.", "series_in_HSE06": {"hydrostatic_pressure": {"volume_change_%": [-1.5, 0.0, 1.5], "pressure_GPa": [3.05, 0.0, -3.16], "band_gap_eV": [5.732, 5.718, 5.723], "charge_+1": {"change_in_formation_energy_meV": [-65, 0, 45], "the_same_at_the_conduction_band_meV": [-51, 0, 50], "mean_distance_from_Sn_to_its_6_nearest_O_Å": [2.084, 2.089, 2.094], "mean_distance_from_Ta_to_its_5_nearest_O_Å": [2.008, 2.009, 2.01]}, "charge_-1": {"change_in_formation_energy_meV": [212, 0, -200], "mean_distance_from_Sn_to_its_3_nearest_O_Å": [2.194, 2.196, 2.201], "mean_distance_from_Ta_to_its_6_nearest_O_Å": [2.041, 2.045, 2.05]}, "(+1/-1)_between_different_centres_above_the_valence_band_eV": [4.424, 4.285, 4.163]}, "biaxial_strain_on_(0 0 1)": {"strain_%": [-2.0, -1.0, 0.0, 1.0, 2.0], "stress_GPa": [-8.91, -4.41, 0.0, 4.24, 8.28], "volume_change_per_unit_strain": 1.08, "band_gap_eV": [5.882, 5.782, 5.718, 5.67, 5.63], "rise_of_the_valence_top_beyond_its_mean_slope_meV": [-37, -8, 0, -7, -28], "charge_+1": {"change_in_formation_energy_meV": [-353, -160, 0, 131, 236], "the_same_at_the_conduction_band_meV": [-189, -96, 0, 83, 148], "mean_distance_from_Sn_to_its_6_nearest_O_Å": [2.066, 2.077, 2.089, 2.1, 2.113], "mean_distance_from_Ta_to_its_5_nearest_O_Å": [1.992, 2.001, 2.009, 2.016, 2.022]}, "charge_-1": {"change_in_formation_energy_meV": [122, 108, 0, -144, -307], "mean_distance_from_Sn_to_its_3_nearest_O_Å": [2.159, 2.181, 2.196, 2.207, 2.215], "mean_distance_from_Ta_to_its_6_nearest_O_Å": [2.031, 2.039, 2.045, 2.05, 2.055]}, "(+1/-1)_between_different_centres_above_the_valence_band_eV": [4.523, 4.419, 4.285, 4.147, 4.014]}, "uniaxial_stress_along_[1 0 0]": {"strain_%": [-1.0, 0.0, 1.0], "stress_GPa": [-2.48, 0.0, 2.59], "volume_change_per_unit_strain": 0.49, "band_gap_eV": [5.737, 5.718, 5.7], "charge_+1": {"change_in_formation_energy_meV": [-60, 0, 60], "the_same_at_the_conduction_band_meV": [-42, 0, 42], "mean_distance_from_Sn_to_its_6_nearest_O_Å": [2.087, 2.089, 2.091], "mean_distance_from_Ta_to_its_5_nearest_O_Å": [2.007, 2.009, 2.01]}, "charge_-1": {"change_in_formation_energy_meV": [83, 0, -88], "mean_distance_from_Sn_to_its_3_nearest_O_Å": [2.198, 2.196, 2.194], "mean_distance_from_Ta_to_its_6_nearest_O_Å": [2.044, 2.045, 2.047]}, "(+1/-1)_between_different_centres_above_the_valence_band_eV": [4.357, 4.285, 4.211]}}, "run_times": ["HSE06 relaxation and search for lower states of the perfect supercell, in the DFT code (144 atoms): 42 s on one H200.", "HSE06 relaxation and search for lower states, in the DFT code, 2 runs (144 atoms): 44 to 45 s each on one H100.", "HSE06 relaxations and searches for lower states under strain of the perfect supercell, in the DFT code, 2 runs (144 atoms): 76 to 92 s each on one H200.", "HSE06 relaxations and searches for lower states under strain of the perfect supercell, in the DFT code (144 atoms): 138 s on one H100.", "HSE06 relaxations and searches for lower states under strain, in the DFT code, 2 runs (144 atoms): 352 to 373 s each on one H100.", "DD-r²SCAN relaxation and search for lower states of the perfect supercell, in the DFT code (144 atoms): 56 s on one H200.", "DD-r²SCAN relaxation and search for lower states, in the DFT code, 2 runs (144 atoms): 68 to 70 s each on one H100.", "r²SCAN relaxation and search for lower states of the perfect supercell, in the DFT code (144 atoms): 178 s on 16 vCPUs (AMD EPYC).", "r²SCAN relaxation and search for lower states, in the DFT code, 2 runs (144 atoms): 291 to 323 s each on 16 vCPUs (AMD EPYC 9755)."]}